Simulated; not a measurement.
{"formula": "Fr3RbTe2", "space_group": "P-4m2", "property": "band gap", "method": {"name": "HSE06, without phonons or spin–orbit coupling, but for the values that name the coupling", "program": "dft", "known_error": "In our tests on 150 semiconductors to which it gave 1 to 4 eV, HSE06 missed the measured gap by 0.3 eV on average, and was up to about 1 eV too narrow in ionic ones."}, "notes": ["The change that spin–orbit coupling makes to the gap is from HSE06 made self-consistent with it.", "In our tests on 16 gaps under 4 eV, HSE06 with the coupling was 0.2 eV narrower than measured on average, and it can be 1 eV narrower in an ionic crystal.", "The remaining notes are on the crystal's structure and ground state.", "Nearly all the compounds of Fr from which the hull is built are copies of like elements' compounds, so a missing competing phase is likelier than usual."], "values": {"band_gap_eV": 2.12, "gap_type": "indirect", "valence_top_at": "M", "conduction_bottom_at": "Γ", "least_direct_gap_eV": 2.22, "least_direct_gap_at": "Γ", "band_gap_with_spin_orbit_eV": 2.07, "gap_type_with_spin_orbit": "indirect, but nearly direct", "least_direct_gap_with_spin_orbit_eV": 2.1}, "structure": {"cell": {"a": 6.288, "c": 8.882}, "sites": [["Fr", "1a", 0, 0, 0], ["Fr", "1b", 0.5, 0.5, 0], ["Fr", "1c", 0.5, 0.5, 0.5], ["Rb", "1d", 0, 0, 0.5], ["Te", "2g", 0, 0.5, 0.2584]], "relaxed_in": "r²SCAN+rVV10", "starting_structure": "a guess, made by putting other elements into another crystal's structure, with its cell estimated from like compounds, by learned potentials and a fit to DFT's volumes"}, "ground_state": {"method": "r²SCAN+rVV10", "program": "dft", "energy_above_hull_meV_per_atom": 46, "band_gap_eV": 1.61, "band_gap_with_spin_orbit_eV": 1.58, "magnetic_order": "none"}, "run_times": {"this_property": ["HSE06 single point with band energies, 2 runs (6 atoms, bands at 1 k-point): 11 s (18 k-points) and 18 s (32 k-points) on 16 vCPUs (Intel Xeon).", "HSE06+SOC single point with band energies (6 atoms, 18 k-points, bands at 1 k-point): 3.7 min on 32 vCPUs (AMD EPYC).", "Together these used 2.1 vCPU-hours."]}}